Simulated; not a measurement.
{"formula": "Fr5KBr6", "space_group": "C2/m", "property": "Bader charges", "method": {"name": "r²SCAN+rVV10, with Bader's analysis of the density", "program": "our DFT code", "known_error": "In our tests on over 100 crystals, our DFT code's and VASP's mean charges of an element differed by 0.01 e in the median, and by about 0.3 e at most, in perchlorates, where our DFT code's match a calculation with all the electrons."}, "notes": ["A Bader charge is not an oxidation state: in a salt it's usually smaller, and in an alloy it also counts how the atoms share the space.", "Our own script averages the atoms' charges, and gives any maximum of the density on a bond between two like atoms of a non-metal or metalloid to those atoms.", "The values leave out spin–orbit coupling.", "The remaining notes are on the crystal's structure and ground state.", "Nearly all the compounds of Fr from which the hull is built are copies of like elements' compounds, so a missing competing phase is likelier than usual.", "The gap of a halide in r²SCAN+rVV10 is typically 25 to 35% too narrow, by our tests.", "With spin–orbit coupling a gap in r²SCAN+rVV10 is usually too narrow, so it needn't be nearer the real one than the gap without."], "structure": {"cell": {"a": 8.893, "b": 15.322, "c": 8.832, "beta": 109.54}, "sites": [["Fr", "2a", 0, 0, 0], ["Fr", "4g", 0, 0.3259, 0], ["Fr", "4h", 0, 0.1642, 0.5], ["K", "2d", 0, 0.5, 0.5], ["Br", "4i", 0.2712, 0, 0.7445], ["Br", "8j", 0.2327, 0.3443, 0.7344]], "relaxed_in": "r²SCAN+rVV10", "starting_structure": "a guess, made by putting other elements into another crystal's structure, with its cell estimated from like compounds, by learned potentials and a fit to DFT's volumes"}, "values": {"mean_charges_e": {"Fr": 0.84, "K": 0.86, "Br": -0.84}, "mean_basin_volumes_Å3": {"Fr": 45.9, "K": 23.9, "Br": 48.6}}, "ground_state": {"method": "r²SCAN+rVV10", "program": "our DFT code", "energy_above_hull_meV_per_atom": 57, "magnetic_order": "none"}, "notes_on_the_results": {"notes": ["The basins leave out 4% of the cell, where the density is under 0.001 electrons per bohr³."]}, "run_times": {"this_property": ["Our DFT code, r²SCAN+rVV10 single point with Bader charges (12 atoms, 80 k-points): 19 s on 16 vCPUs (Intel Xeon)."]}}